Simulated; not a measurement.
{"series": "Local modes of C_O–Y_Zr in Hf₀.₅Zr₀.₅O₂ in hafnia's polar orthorhombic form, with Hf and Zr in alternate (001) planes, by charge", "what_changes": "the charge", "about": "These values are gathered from the members' own records, and the series may have further members that aren't given here. A pair of members is compared in the methods that have both. The methods disagree on it if two put it in opposite orders, each by more than any stated margin, and it's otherwise too close to tell if one is within that margin. Signs are counted likewise. A percentage is null where the mean size is within the margin. Agreement between methods doesn't show that they're right.", "quantities": [{"quantity": "the harmonic wavenumber of the highest local vibrational mode of the defect's light atoms and their neighbours, in cm⁻¹", "methods_and_checks": ["Plane-wave PAW DFT in VASP, by finite displacements, in cells of 64 to 224 sites. Each method relaxes the defect itself, on one fixed lattice. A mode counts as local only outside the host's phonon bands, so a defect with none may still vibrate faster than one whose mode lies in a gap between them. Another method's value is for the mode that is highest in r²SCAN, though it may not be that method's own highest. It's r²SCAN's value times their ratio, which may be from a smaller cell or fewer k-points. A small v is a vacancy. For modes of heavier atoms, r²SCAN passed a check against 45 measured lines in semiconductors, with none in an oxide. It found no mode for one. Its harmonic values of the rest were 2.0% off on average and 9% at worst, and its changes between defects in one host were 8% off, with the right sign in 269 of the 270 that were over 3%. HSE06 was about 2% off, and PBEsol and RPBE 3 to 4% too low."], "members": [{"member": "-1", "note": "In r²SCAN it lies 8% above the host's phonon bands. The light atom with the largest share is C (84%), which is nearest to O at 1.59 Å and Hf at 2.11 Å.", "r²SCAN": 850.0, "HSE06": 854.0, "PBEsol": 828.0, "RPBE": 837.0}, {"member": "+1", "note": "In r²SCAN it lies 17% above the host's phonon bands. The light atom with the largest share is C (74%), which is nearest to O at 1.49 Å and O at 1.50 Å.", "r²SCAN": 915.0, "HSE06": 947.0, "PBEsol": 910.0, "RPBE": 900.0}, {"member": "+2", "note": "In r²SCAN it lies 34% above the host's phonon bands. The light atom with the largest share is C (60%), which is nearest to O at 1.39 Å and O at 1.39 Å.", "r²SCAN": 1053.0, "HSE06": 1102.0, "PBEsol": 1043.0, "RPBE": 1028.0}], "agreement": {"margin": 10.0, "all methods": {"on_each_member's_sign": {"agree": 3, "disagree": 0}, "on_each_pair's_order": {"agree": 3, "disagree": 0}}, "HSE06 against r²SCAN": {"on_each_member's_sign": {"agree": 3, "disagree": 0}, "on_each_pair's_order": {"agree": 3, "disagree": 0}, "mean_difference": 28.3, "mean_absolute_difference_as_percent_of_the_mean_size": 3.0, "mean_absolute_difference_in_changes_between_members_as_percent_of_their_mean_size": 22.2}, "PBEsol against r²SCAN": {"on_each_member's_sign": {"agree": 3, "disagree": 0}, "on_each_pair's_order": {"agree": 3, "disagree": 0}, "mean_difference": -12.3, "mean_absolute_difference_as_percent_of_the_mean_size": 1.3, "mean_absolute_difference_in_changes_between_members_as_percent_of_their_mean_size": 8.4}, "RPBE against r²SCAN": {"on_each_member's_sign": {"agree": 3, "disagree": 0}, "on_each_pair's_order": {"agree": 3, "disagree": 0}, "mean_difference": -17.7, "mean_absolute_difference_as_percent_of_the_mean_size": 1.9, "mean_absolute_difference_in_changes_between_members_as_percent_of_their_mean_size": 5.9}}}]}